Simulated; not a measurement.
{"material": "amorphous Si₇₃Al₂₁La₆ oxynitride with 35% N", "family": "silicate, aluminate and oxynitride glasses", "design": {"Al": 21, "Mg": 0, "Sr": 0, "La": 6, "Y": 0, "Sc": 0, "Ta": 0, "Ti": 0, "nitrogen": 35}, "nominal_atomic_percent": {"Si": 28.21, "Al": 8.12, "La": 2.32, "O": 39.88, "N": 21.47}, "method": "One small cell of this glass, which a learned potential quenched from the melt. r²SCAN in the DFT code relaxed the atoms without spin, in a cell whose volume the potential had set, and HSE06 was run on the result. A gap lies between a cell's highest filled and lowest empty levels at Γ, so tail and defect states count. The formation energy is from the elements' crystals and O₂ and N₂ molecules, with no correction. The quench is many orders of magnitude faster than any real melt's, and the glass has no hydrogen or pores, so a deposited film may be denser or lighter. This composition may crystallise, unmix or lose nitrogen when it is really melted.", "check_against_measurements": "None of these values has been checked against measurements.", "atoms_in_the_cell": {"Al": 6, "La": 2, "N": 18, "O": 33, "Si": 24}, "shows_crystalline_order": false, "formation_energy_ev_per_atom": -2.257, "r2scan_gap_ev": 3.012, "hse06_gap_ev": 4.27, "relaxation": {"converged": true, "steps": 9, "energy_change_ev": -0.144, "largest_force_left_ev_per_angstrom": 0.075}, "structure_from_the_learned_potential": {"cubic_cell_side_angstrom": 10.178, "positions_angstrom": {"Al": [[4.074, 6.815, 0.301], [1.18, 9.027, 9.708], [8.651, 8.616, 8.809], [8.168, 2.691, 4.883], [3.194, 8.007, 6.854], [0.352, 3.085, 2.552]], "La": [[2.209, 9.96, 3.92], [3.908, 1.12, 7.436]], "N": [[4.808, 8.405, 0.805], [6.362, 4.725, 7.881], [4.395, 4.484, 6.39], [6.115, 8.814, 5.46], [3.73, 7.031, 5.4], [4.274, 3.058, 8.789], [6.741, 2.621, 9.77], [9.247, 8.439, 0.418], [4.328, 3.03, 1.586], [0.43, 0.49, 0.264], [0.022, 3.244, 0.73], [9.681, 3.384, 5.915], [2.035, 7.289, 0.311], [3.754, 5.82, 8.961], [7.52, 0.937, 4.521], [0.109, 8.89, 8.162], [9.884, 5.994, 1.328], [6.245, 0.597, 7.54]], "O": [[8.357, 2.433, 7.977], [4.939, 0.892, 10.157], [9.852, 6.126, 5.196], [2.316, 5.103, 1.793], [8.216, 0.453, 1.841], [6.033, 9.633, 2.872], [4.797, 5.667, 1.381], [0.506, 4.437, 3.566], [7.252, 8.212, 7.926], [2.236, 9.599, 6.468], [4.53, 0.665, 4.803], [0.039, 0.161, 3.497], [3.873, 4.724, 3.809], [4.584, 8.764, 7.613], [6.854, 3.675, 5.279], [1.897, 2.164, 2.836], [1.305, 7.32, 3.158], [8.989, 7.723, 3.198], [0.325, 8.577, 5.309], [2.846, 9.691, 9.44], [10.102, 0.793, 6.449], [0.779, 2.345, 8.347], [6.359, 6.189, 5.496], [5.297, 7.29, 3.322], [7.154, 7.331, 1.525], [3.31, 0.325, 1.797], [8.078, 0.181, 9.447], [1.949, 7.158, 7.677], [8.537, 4.835, 9.452], [2.381, 2.145, 0.182], [1.903, 4.849, 5.71], [9.044, 2.45, 3.302], [0.911, 5.166, 9.159]], "Si": [[7.187, 1.324, 8.675], [4.557, 4.561, 8.123], [9.942, 4.79, 0.098], [0.817, 2.061, 9.987], [3.993, 9.814, 0.412], [9.087, 10.122, 0.612], [10.165, 7.386, 4.247], [8.746, 0.784, 3.344], [0.559, 9.455, 6.695], [1.354, 6.439, 1.704], [2.984, 1.966, 1.663], [5.045, 2.565, 0.014], [6.141, 9.102, 7.16], [0.389, 4.639, 5.142], [5.882, 8.193, 2.114], [3.885, 4.635, 2.181], [2.094, 6.26, 8.986], [6.094, 4.745, 6.162], [8.775, 7.318, 1.609], [6.029, 0.049, 4.433], [7.428, 3.875, 8.835], [5.376, 7.355, 4.931], [3.404, 5.31, 5.28], [9.878, 2.266, 7.136]]}}, "structure_relaxed_by_dft": {"cubic_cell_side_angstrom": 10.178, "positions_angstrom": {"Al": [[4.084, 6.811, 0.303], [1.144, 9.0, 9.727], [8.632, 8.589, 8.8], [8.178, 2.681, 4.88], [3.195, 8.038, 6.868], [0.361, 3.119, 2.552]], "La": [[2.143, 9.933, 3.865], [3.99, 1.243, 7.241]], "N": [[4.786, 8.41, 0.829], [6.37, 4.695, 7.876], [4.41, 4.46, 6.389], [6.126, 8.815, 5.47], [3.759, 7.02, 5.448], [4.288, 3.049, 8.775], [6.752, 2.623, 9.78], [9.264, 8.442, 0.427], [4.326, 3.028, 1.592], [0.427, 0.482, 0.29], [0.024, 3.244, 0.733], [9.699, 3.379, 5.915], [2.036, 7.255, 0.322], [3.775, 5.82, 8.961], [7.539, 0.938, 4.513], [0.089, 8.881, 8.157], [9.869, 5.985, 1.313], [6.292, 0.618, 7.517]], "O": [[8.342, 2.45, 7.975], [4.94, 0.881, 10.142], [9.853, 6.132, 5.227], [2.307, 5.074, 1.79], [8.177, 0.479, 1.821], [6.03, 9.641, 2.886], [4.798, 5.657, 1.389], [0.497, 4.457, 3.588], [7.198, 8.191, 7.97], [2.214, 9.611, 6.436], [4.584, 0.72, 4.836], [0.02, 0.142, 3.414], [3.847, 4.746, 3.812], [4.565, 8.853, 7.595], [6.863, 3.646, 5.295], [1.888, 2.169, 2.846], [1.285, 7.296, 3.152], [8.959, 7.701, 3.206], [0.3, 8.591, 5.281], [2.81, 9.662, 9.485], [10.088, 0.791, 6.458], [0.76, 2.342, 8.362], [6.371, 6.17, 5.48], [5.296, 7.298, 3.342], [7.147, 7.363, 1.516], [3.316, 0.337, 1.813], [8.097, 0.172, 9.434], [1.958, 7.163, 7.685], [8.556, 4.83, 9.405], [2.384, 2.16, 0.195], [1.904, 4.857, 5.735], [9.079, 2.447, 3.315], [0.928, 5.157, 9.156]], "Si": [[7.189, 1.321, 8.704], [4.577, 4.559, 8.128], [9.943, 4.778, 0.078], [0.822, 2.046, 9.999], [3.978, 9.818, 0.41], [9.076, 10.13, 0.622], [10.142, 7.374, 4.25], [8.731, 0.806, 3.311], [0.552, 9.448, 6.692], [1.348, 6.403, 1.702], [2.984, 1.97, 1.674], [5.041, 2.544, 0.005], [6.138, 9.117, 7.173], [0.395, 4.651, 5.164], [5.868, 8.201, 2.134], [3.884, 4.632, 2.189], [2.116, 6.252, 8.985], [6.114, 4.733, 6.165], [8.765, 7.318, 1.611], [6.051, 0.048, 4.445], [7.459, 3.845, 8.802], [5.396, 7.353, 4.949], [3.407, 5.312, 5.298], [9.877, 2.266, 7.144]]}}, "run_times": ["a learned potential's quench at 7 K/ps in LAMMPS, 4 melts to a run, 4 runs (401 atoms): 4,833 to 5,341 s each on 4 vCPUs (AMD EPYC).", "a learned potential's quench of 6 small cells in LAMMPS (80 atoms): 293 s on 4 vCPUs (AMD EPYC).", "r²SCAN relaxation, 6 runs (80 to 83 atoms): 22 to 35 s each on 16 vCPUs (AMD EPYC).", "r²SCAN single point, 6 runs (80 to 83 atoms): 5 to 10 s each on 16 vCPUs (AMD EPYC).", "HSE06 single point, 6 runs (80 to 83 atoms): 10 to 26 s each on 16 vCPUs (AMD EPYC, Intel Xeon)."]}